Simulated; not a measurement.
{"property": "how strain changes a point defect's energies", "host": "polar Hf0.5Zr0.5O2 with its cations ordered", "formula": "HfZrO4", "defect": "C on a site of O paired with W on a site of Hf", "symbol": "C_O–W_Hf", "method": "Plane-wave PAW DFT, in a supercell of 144 sites with one k-point away from Γ, Gaussian smearing of 0.01 eV and no symmetry, at 0 K and without vibrations, dispersion or spin–orbit coupling. Each charge starts from its own lowest site, structure and spin, which a search of many sites, rebonded shapes and random moves had found in r²SCAN and HSE06, without strain and with an older build. HSE06 relaxed the atoms to 0.005 eV/Å without strain, and to 0.01 at each strain of the series. DD-r²SCAN and r²SCAN each moved the atoms again, without strain. Each method has its own lattice and elastic constants, and its cutoff's middle is 510 eV in HSE06, 570 eV in DD-r²SCAN and 570 eV in r²SCAN. DD-r²SCAN is a dielectric-dependent global hybrid on r²SCAN, whose 20.5% of exact exchange is the inverse of r²SCAN's optical permittivity. Each relaxed cell was searched for lower electronic states, with an open shell's net spin held. A strained one starts from the unstrained structure and magnetic order, so another form may come lower under strain. Dipoles come from the stress less the perfect supercell's, averaged over the defect's own symmetry. Charged formation energies have Kumagai and Oba's correction, with r²SCAN's static permittivity and its slope in the strain. Their dipoles take the band edge's own slope, in place of the program's estimated offset.", "known_error": "Against measurements, and as a share of their mean size, HSE06 missed the volumes of 12 dopants in Si, Ge, GaAs and diamond by 20% on average, the pressure shifts of 16 levels in Si, Ge, GaAs and InP by 19%, and the traceless dipoles of 6 defects in Si and diamond by 26%, with every clear sign right. Most of those levels' shifts are largely the band's own. No other host was checked, and so no oxide or nitride.", "definitions": "Strain and stress are positive in tension. The conventional cell's a lies along x and its b in the plane of x and y, and tensors are listed as xx, yy, zz, yz, xz and xy. The elastic dipole is minus the formation energy's slope in the strain, with the atoms' chemical potentials fixed. The relaxation volume is that energy's slope in the pressure, where 1 Å³ is 6.24 meV/GPa. It's the crystal's change of volume at a fixed number of sites. An atom's listed neighbours are only its nearest, and may leave out bonds that are over about a tenth longer. A charged defect's values depend on where its electrons go, and have the Fermi level tied to the valence band's top unless they name the conduction band. Where a strain splits either edge, dipoles and slopes take its mean, while the series takes the highest valence state and the lowest conduction one. Under biaxial strain the crystal is a film on the named plane with a free face, and under uniaxial stress a bar along the named direction with free sides, both by linear elasticity. The values hold only for the printed form and its copies under the host's symmetry. Any form on an unlike site or along an unlike bond wasn't strained, though it can lie close in energy and have slopes of the other sign.", "notes": ["By the search it can also take the charge -5, -4, +6 and +8, at which it wasn't strained.", "All the methods share a supercell and k-point that needn't have the host's symmetry. Where an unpaired electron has nearly equal orbitals to choose from, that can pick one or turn the dipole.", "At a biaxial strain of +2% in HSE06, the charge 0 may have changed its form, as an atom moved 0.34 Å."], "host_crystal": {"space_group": "Pc", "a_b_c_Å": {"HSE06": [5.256, 5.046, 5.072], "DD-r²SCAN": [5.242, 5.034, 5.059], "r²SCAN": [5.265, 5.051, 5.078]}, "β_in_HSE06_degrees": 90.2, "volume_per_atom_Å3": {"HSE06": 11.21, "DD-r²SCAN": 11.13, "r²SCAN": 11.25}, "bulk_modulus_GPa": {"HSE06": 215, "DD-r²SCAN": 227, "r²SCAN": 214}, "elastic_constants_in_HSE06_GPa": {"C11": 370, "C12": 141, "C13": 105, "C22": 415, "C23": 132, "C25": 3, "C33": 406, "C35": 3, "C44": 95, "C46": -2, "C55": 88, "C66": 130}, "band_gap_eV": {"HSE06": 5.63, "DD-r²SCAN": 6.36, "r²SCAN": 4.47}, "gap_under_pressure_meV_per_GPa": {"HSE06": 10.9, "DD-r²SCAN": 13.5, "r²SCAN": 13.0}, "dipole_to_add_per_unit_charge_for_the_conduction_band_in_HSE06_eV": [-0.3, 3.6, 4.3, 0.0, 0.6, 0.0]}, "states": [{"charge": 0, "net_spin_μB": 0, "structure_in_HSE06": {"point_group_within_0.1_Å": "1", "in_words": "One C has 1 W at 1.77 Å, 1 Hf at 2.29 Å and 1 Zr at 2.31 Å, and lies 0.19 Å from a site of O, which in the perfect crystal has 3 neighbours at a mean 2.11 Å. One W has 1 C at 1.77 Å, 4 O at 2.02 to 2.09 Å and 2 O at 2.30 to 2.44 Å, and lies on a site of Hf, which in the perfect crystal has 7 neighbours at a mean 2.15 Å.", "nearest_atoms_Å": ["W 0.41 -0.71 0.32", "C -0.41 0.71 -0.34", "O 0.92 0.11 2.10", "O -0.88 -1.72 1.55", "O 1.40 -2.04 -0.91", "O 2.21 0.14 -0.29", "Hf -2.22 1.92 0.34", "O -1.16 -1.85 -0.92", "Zr 0.11 1.90 -2.25", "O 1.74 -2.25 1.66"]}, "Bader_charges_and_volumes_in_HSE06": "C -1.31 e and 13.8 Å³; W +2.56 e and 10.3 Å³; the perfect host's Hf +2.78 e and 9.7 Å³; the perfect host's O -1.38 e and 11.9 Å³; the perfect host's Zr +2.74 e and 9.8 Å³", "elastic_dipole_eV": {"HSE06": [0.3, -1.0, -1.0, -1.7, 0.1, -3.7], "DD-r²SCAN": [0.5, -0.8, -0.8, -1.8, 0.0, -3.8], "r²SCAN": [0.8, -0.2, -0.6, -1.7, 0.1, -3.6]}, "relaxation_volume_Å3": {"HSE06": -0.4, "DD-r²SCAN": -0.3, "r²SCAN": 0.0}, "slopes_of_the_formation_energy": {"meV_per_%_of_biaxial_strain": {"(0 0 1)": {"HSE06": 0, "DD-r²SCAN": -2, "r²SCAN": -9}}, "meV_per_%_of_strain_under_uniaxial_stress": {"[1 0 0]": {"HSE06": -8, "DD-r²SCAN": -8, "r²SCAN": -10}}}}, {"charge": -1, "net_spin_μB": 1, "structure_in_HSE06": {"point_group_within_0.04_Å": "1", "in_words": "One W has 1 C at 1.79 Å, 4 O at 2.02 to 2.19 Å and 1 O at 2.34 Å, and lies 0.35 Å from a site of Hf, which in the perfect crystal has 7 neighbours at a mean 2.15 Å. One C has 1 W at 1.79 Å and 2 Zr at 2.15 to 2.21 Å, and lies on a site of O, which in the perfect crystal has 3 neighbours at a mean 2.10 Å. The largest moments, in μB, are 0.82 on W.", "nearest_atoms_Å": ["W -0.17 -0.40 -0.78", "C 0.18 0.41 0.77", "O -1.22 1.03 -1.75", "O 1.37 0.49 -1.87", "O -1.71 -1.55 0.14", "Zr -0.71 2.21 1.53", "O 0.92 -2.01 0.23", "Zr 2.00 -0.61 1.52", "O 0.74 -1.95 -2.29"]}, "Bader_charges_and_volumes_in_HSE06": "W +2.27 e and 11.7 Å³; C -1.45 e and 13.8 Å³", "elastic_dipole_eV": {"HSE06": [3.7, 6.8, 5.6, 3.6, 2.1, -1.6], "DD-r²SCAN": [4.2, 7.6, 6.1, 3.4, 1.9, -1.7], "r²SCAN": [3.9, 7.0, 5.8, 3.2, 1.8, -1.4]}, "relaxation_volume_Å3": {"HSE06": 3.9, "DD-r²SCAN": 4.1, "r²SCAN": 4.1}, "relaxation_volume_with_the_Fermi_level_at_the_conduction_band_Å3": {"HSE06": 2.1, "DD-r²SCAN": 1.9, "r²SCAN": 2.0}, "slopes_of_the_formation_energy": {"meV_per_%_of_biaxial_strain": {"(0 0 1)": {"HSE06": -72, "DD-r²SCAN": -81, "r²SCAN": -75}}, "meV_per_%_of_strain_under_uniaxial_stress": {"[1 0 0]": {"HSE06": -8, "DD-r²SCAN": -9, "r²SCAN": -9}}}}, {"charge": -2, "net_spin_μB": 0, "structure_in_HSE06": {"point_group_within_0.1_Å": "1", "in_words": "One C has 1 W at 1.86 Å, 2 Zr at 2.19 to 2.24 Å and 1 Hf at 2.25 Å, and lies 0.17 Å from a site of O, which in the perfect crystal has 4 neighbours at a mean 2.19 Å. One W has 1 C at 1.86 Å and 5 O at 2.09 to 2.21 Å, and lies 0.39 Å from a site of Hf, which in the perfect crystal has 7 neighbours at a mean 2.15 Å. The host's other largest moves are O by 0.41 Å and O by 0.35 Å.", "nearest_atoms_Å": ["C 0.31 -0.63 -0.61", "W -0.31 0.63 0.62", "O 0.97 1.92 -0.41", "O -1.50 2.19 -0.12", "O -0.22 1.59 2.51", "O 0.54 -0.85 1.93", "Zr -1.04 -1.68 -1.97", "O -2.00 -0.33 1.67", "Hf 1.94 -1.67 0.53", "Zr 1.57 0.61 -1.99", "O -2.54 -0.60 -0.93"]}, "Bader_charges_and_volumes_in_HSE06": "C -1.69 e and 13.8 Å³; W +2.09 e and 12.6 Å³", "elastic_dipole_eV": {"HSE06": [6.3, 12.2, 11.2, 2.5, 0.8, 5.2], "DD-r²SCAN": [6.9, 13.4, 12.4, 2.6, 0.6, 5.3], "r²SCAN": [6.4, 12.4, 11.7, 2.6, 0.7, 5.0]}, "relaxation_volume_Å3": {"HSE06": 7.1, "DD-r²SCAN": 7.6, "r²SCAN": 7.5}, "relaxation_volume_with_the_Fermi_level_at_the_conduction_band_Å3": {"HSE06": 3.7, "DD-r²SCAN": 3.3, "r²SCAN": 3.3}, "slopes_of_the_formation_energy": {"meV_per_%_of_biaxial_strain": {"(0 0 1)": {"HSE06": -120, "DD-r²SCAN": -129, "r²SCAN": -118}}, "meV_per_%_of_strain_under_uniaxial_stress": {"[1 0 0]": {"HSE06": -9, "DD-r²SCAN": -7, "r²SCAN": -7}}}}], "levels": [{"transition": "(0/-1)", "notes": ["These charges' lowest forms are different centres, on unlike sites, along unlike axes or with their parts exchanged. So this level and its shifts hold only if the defect can move from one to the other."], "above_the_valence_band_eV": {"HSE06": 4.18, "DD-r²SCAN": 4.53, "r²SCAN": 3.48}, "growth_of_its_distance_from_the_valence_band_meV_per_GPa": {"HSE06": 27, "DD-r²SCAN": 27, "r²SCAN": 25}, "growth_of_its_distance_from_the_conduction_band_meV_per_GPa": {"HSE06": -16, "DD-r²SCAN": -14, "r²SCAN": -12}}, {"transition": "(-1/-2)", "notes": ["These charges' lowest forms are different centres, on unlike sites, along unlike axes or with their parts exchanged. So this level and its shifts hold only if the defect can move from one to the other."], "above_the_valence_band_eV": {"HSE06": 4.85, "DD-r²SCAN": 5.38, "r²SCAN": 4.03}, "growth_of_its_distance_from_the_valence_band_meV_per_GPa": {"HSE06": 20, "DD-r²SCAN": 22, "r²SCAN": 21}, "growth_of_its_distance_from_the_conduction_band_meV_per_GPa": {"HSE06": -10, "DD-r²SCAN": -8, "r²SCAN": -8}}], "agreement_of_the_methods": "Each of the defect's volumes and slopes has 3 methods. Of the 14 that aren't close to zero, they differ on the sign of 1 (the biaxial slope for the charge 0 on (0 0 1)), and their range is a median 10% of the largest size. They agree on the order of the charges' volumes.", "series_in_HSE06": {"hydrostatic_pressure": {"volume_change_%": [-1.5, 0.0, 1.5], "pressure_GPa": [3.38, 0.0, -3.06], "band_gap_eV": [5.668, 5.627, 5.598], "charge_0": {"change_in_formation_energy_meV": [-11, 0, 2], "mean_distance_from_C_to_its_1_nearest_W_Å": [1.765, 1.768, 1.77], "mean_distance_from_W_to_its_1_nearest_C_Å": [1.765, 1.768, 1.77]}, "charge_-1": {"change_in_formation_energy_meV": [77, 0, -76], "mean_distance_from_W_to_its_1_nearest_C_Å": [1.788, 1.787, 1.786], "mean_distance_from_C_to_its_1_nearest_W_Å": [1.788, 1.787, 1.786]}, "charge_-2": {"change_in_formation_energy_meV": [146, 0, -135], "mean_distance_from_C_to_its_1_nearest_W_Å": [1.863, 1.864, 1.865], "mean_distance_from_W_to_its_1_nearest_C_Å": [1.863, 1.864, 1.865]}, "(0/-1)_between_different_centres_above_the_valence_band_eV": [4.269, 4.181, 4.103], "(-1/-2)_between_different_centres_above_the_valence_band_eV": [4.923, 4.854, 4.795]}, "biaxial_strain_on_(0 0 1)": {"strain_%": [-2.0, -1.0, 0.0, 1.0, 2.0], "stress_GPa": [-10.21, -4.89, 0.0, 4.36, 8.01], "volume_change_per_unit_strain": 1.42, "band_gap_eV": [5.648, 5.638, 5.627, 5.625, 5.643], "rise_of_the_valence_top_beyond_its_mean_slope_meV": [0, -1, 0, -4, -19], "charge_0": {"change_in_formation_energy_meV": [-25, -7, 0, -10, -108], "mean_distance_from_C_to_its_1_nearest_W_Å": [1.76, 1.764, 1.768, 1.772, 1.783], "mean_distance_from_W_to_its_1_nearest_C_Å": [1.76, 1.764, 1.768, 1.772, 1.783]}, "charge_-1": {"change_in_formation_energy_meV": [118, 67, 0, -73, -141], "mean_distance_from_W_to_its_1_nearest_C_Å": [1.787, 1.787, 1.787, 1.787, 1.788], "mean_distance_from_C_to_its_1_nearest_W_Å": [1.787, 1.787, 1.787, 1.787, 1.788]}, "charge_-2": {"change_in_formation_energy_meV": [168, 104, 0, -119, -234], "mean_distance_from_C_to_its_1_nearest_W_Å": [1.861, 1.863, 1.864, 1.865, 1.865], "mean_distance_from_W_to_its_1_nearest_C_Å": [1.861, 1.863, 1.864, 1.865, 1.865]}, "(0/-1)_between_different_centres_above_the_valence_band_eV": [4.324, 4.255, 4.181, 4.118, 4.148], "(-1/-2)_between_different_centres_above_the_valence_band_eV": [4.904, 4.891, 4.854, 4.809, 4.761]}, "uniaxial_stress_along_[1 0 0]": {"strain_%": [-1.0, 0.0, 1.0], "stress_GPa": [-3.24, 0.0, 2.98], "volume_change_per_unit_strain": 0.55, "band_gap_eV": [5.607, 5.627, 5.648], "charge_0": {"change_in_formation_energy_meV": [4, 0, -12], "mean_distance_from_C_to_its_1_nearest_W_Å": [1.767, 1.768, 1.768], "mean_distance_from_W_to_its_1_nearest_C_Å": [1.767, 1.768, 1.768]}, "charge_-1": {"change_in_formation_energy_meV": [4, 0, -12], "mean_distance_from_W_to_its_1_nearest_C_Å": [1.786, 1.787, 1.787], "mean_distance_from_C_to_its_1_nearest_W_Å": [1.786, 1.787, 1.787]}, "charge_-2": {"change_in_formation_energy_meV": [3, 0, -11], "mean_distance_from_C_to_its_1_nearest_W_Å": [1.865, 1.864, 1.864], "mean_distance_from_W_to_its_1_nearest_C_Å": [1.865, 1.864, 1.864]}, "(0/-1)_between_different_centres_above_the_valence_band_eV": [4.181, 4.181, 4.181], "(-1/-2)_between_different_centres_above_the_valence_band_eV": [4.853, 4.854, 4.855]}}, "run_times": ["HSE06 relaxation and search for lower states of the perfect supercell, in the DFT code (144 atoms): 38 s on one H100.", "HSE06 relaxation and search for lower states, in the DFT code, 3 runs (144 atoms): 43 to 57 s each on one H100.", "HSE06 relaxations and searches for lower states under strain of the perfect supercell, in the DFT code, 2 runs (144 atoms): 71 to 140 s each on one H200.", "HSE06 relaxations and searches for lower states under strain of the perfect supercell, in the DFT code (144 atoms): 72 s on one H100.", "HSE06 relaxations and searches for lower states under strain, in the DFT code, 3 runs (144 atoms): 262 to 398 s each on one H100.", "DD-r²SCAN relaxation and search for lower states of the perfect supercell, in the DFT code (144 atoms): 51 s on one H100.", "DD-r²SCAN relaxation and search for lower states, in the DFT code, 3 runs (144 atoms): 50 to 76 s each on one H100.", "r²SCAN relaxation and search for lower states of the perfect supercell, in the DFT code (144 atoms): 185 s on 8 vCPUs (AMD EPYC).", "r²SCAN relaxation and search for lower states, in the DFT code, 3 runs (144 atoms): 433 to 771 s each on 8 vCPUs (AMD EPYC 9755)."]}